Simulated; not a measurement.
{"series": "Pairs of a vacancy of Ca with a defect between the sites in fluorite-type CaF2, at the charge -1", "what_changes": "the partner", "about": "These values are gathered from the members' own records, and the series may have further members that aren't given here. A pair of members is compared in the methods that have both. The methods disagree on it if two put it in opposite orders, each by more than any stated margin, and it's otherwise too close to tell if one is within that margin. Signs are counted likewise. A percentage is null where the mean size is within the margin. Agreement between methods doesn't show that they're right.", "quantities": [{"quantity": "the relaxation volume with the Fermi level tied to the valence band's edge, in Å³", "methods_and_checks": ["Plane-wave PAW DFT, from supercells' stresses, with each method on its own lattice. Against measurements, and as a share of their mean size, HSE06 missed the volumes of 12 dopants in Si, Ge, GaAs and diamond by 20% on average, the pressure shifts of 16 levels in Si, Ge, GaAs and InP by 19%, and the traceless dipoles of 6 defects in Si and diamond by 26%, with every clear sign right. Most of those levels' shifts are largely the band's own. No other host was checked, and so no oxide or nitride."], "members": [{"member": "an interstitial F", "HSE06": 16.5, "DD-r²SCAN": 14.3, "r²SCAN": 13.9}, {"member": "an interstitial H", "HSE06": 10.6, "DD-r²SCAN": 9.3, "r²SCAN": 8.7, "HSEsol": 9.4}], "agreement": {"margin": 0.7, "all methods": {"on_each_member's_sign": {"agree": 2, "disagree": 0}, "on_each_pair's_order": {"agree": 1, "disagree": 0}}, "DD-r²SCAN against HSE06": {"on_each_member's_sign": {"agree": 2, "disagree": 0}, "on_each_pair's_order": {"agree": 1, "disagree": 0}, "mean_difference": -1.75, "mean_absolute_difference_as_percent_of_the_mean_size": 12.9, "mean_absolute_difference_in_changes_between_members_as_percent_of_their_mean_size": 15.3}, "r²SCAN against HSE06": {"on_each_member's_sign": {"agree": 2, "disagree": 0}, "on_each_pair's_order": {"agree": 1, "disagree": 0}, "mean_difference": -2.25, "mean_absolute_difference_as_percent_of_the_mean_size": 16.6, "mean_absolute_difference_in_changes_between_members_as_percent_of_their_mean_size": 11.9}}}]}